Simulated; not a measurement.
{"series": "Reactions of MoF6 in the gas: abstraction at Mo–F", "what_changes": "the other molecule", "about": "These values are gathered from the members' own records, and the series may have further members that aren't given here. A pair of members is compared in the methods that have both. The methods disagree on it if two put it in opposite orders, each by more than any stated margin, and it's otherwise too close to tell if one is within that margin. Signs are counted likewise. A percentage is null where the mean size is within the margin. Agreement between methods doesn't show that they're right.", "quantities": [{"quantity": "the reaction's enthalpy at 298 K, in kJ/mol", "methods_and_checks": ["Single points in def2-TZVPD in PySCF, on ωB97X-D3(BJ) structures (or in a few cases ωB97X-V's) that the learned potential OrbMol-v2 proposed, with harmonic thermal terms. Each is one reaction of free molecules in the gas, which was listed by rule, and the pair may react faster in another way. Against measurements on small molecules, ωB97M-V missed three of our five marks. Its reaction enthalpies are off by 7 kJ/mol on average (8%) in 27 cases with no transition metal, which passed, and by 20 (24%) in 14 with one, which missed. Its 16 rates of abstraction are off threefold on average, which passed. Its 12 other rates are off twentyfold, and their changes between like cases by 106%, which missed. The worst are its only two of transition metals: Ti(NMe2)4 with NH3 is ten million times too slow, for no known reason, and Fe(CO)4 with H2, which changes spin, 20,000 times too fast. Its 20 activation energies are off by 7 kJ/mol (42%), which missed. In that order CCSD(T), which lacks that Ti case, is off by 6%, 16%, elevenfold, eightfold and 21%. Four more cases have no calculated rate. Nearly all the rates are of silanes and germanes, and none is of Mo, W, Ru, Rh or Ir, nor of an exchange between centres, a silylation, an addition to an oxo or a transfer of O."], "members": [{"member": "MoF6 + CH3 → MoF5 + CH3F", "ωB97M-V": -120.0, "PW6B95-D3(BJ)": -113.7, "PBE0-D3(BJ)": -100.8, "r²SCAN-D4": -31.4}, {"member": "MoF6 + GeH3 → MoF5 + GeH3F", "ωB97M-V": -183.5, "PW6B95-D3(BJ)": -175.6, "PBE0-D3(BJ)": -162.0, "r²SCAN-D4": -107.6}, {"member": "MoF6 + H → MoF5 + HF", "ωB97M-V": -217.0, "PW6B95-D3(BJ)": -206.9, "PBE0-D3(BJ)": -196.6, "r²SCAN-D4": -141.6}, {"member": "MoF6 + SiCl3 → MoF5 + SiCl3F", "ωB97M-V": -303.4, "PW6B95-D3(BJ)": -279.6, "PBE0-D3(BJ)": -265.4, "r²SCAN-D4": -214.8}, {"member": "MoF6 + SiH3 → MoF5 + SiH3F", "ωB97M-V": -285.7, "PW6B95-D3(BJ)": -269.7, "PBE0-D3(BJ)": -251.3, "r²SCAN-D4": -197.7}], "agreement": {"margin": 4.0, "all methods": {"on_each_member's_sign": {"agree": 5, "disagree": 0}, "on_each_pair's_order": {"agree": 10, "disagree": 0}}, "PW6B95-D3(BJ) against ωB97M-V": {"on_each_member's_sign": {"agree": 5, "disagree": 0}, "on_each_pair's_order": {"agree": 10, "disagree": 0}, "mean_difference": 12.8, "mean_absolute_difference_as_percent_of_the_mean_size": 5.8, "mean_absolute_difference_in_changes_between_members_as_percent_of_their_mean_size": 9.2}, "PBE0-D3(BJ) against ωB97M-V": {"on_each_member's_sign": {"agree": 5, "disagree": 0}, "on_each_pair's_order": {"agree": 10, "disagree": 0}, "mean_difference": 26.7, "mean_absolute_difference_as_percent_of_the_mean_size": 12.0, "mean_absolute_difference_in_changes_between_members_as_percent_of_their_mean_size": 11.0}, "r²SCAN-D4 against ωB97M-V": {"on_each_member's_sign": {"agree": 5, "disagree": 0}, "on_each_pair's_order": {"agree": 10, "disagree": 0}, "mean_difference": 83.3, "mean_absolute_difference_as_percent_of_the_mean_size": 37.5, "mean_absolute_difference_in_changes_between_members_as_percent_of_their_mean_size": 8.3}}}, {"quantity": "the enthalpy of the fastest path's highest saddle over the free reactants at 298 K, in kJ/mol", "methods_and_checks": ["Single points in def2-TZVPD in PySCF, on ωB97X-D3(BJ) structures (or in a few cases ωB97X-V's) that the learned potential OrbMol-v2 proposed, with harmonic thermal terms. Each is one reaction of free molecules in the gas, which was listed by rule, and the pair may react faster in another way. Against measurements on small molecules, ωB97M-V missed three of our five marks. Its reaction enthalpies are off by 7 kJ/mol on average (8%) in 27 cases with no transition metal, which passed, and by 20 (24%) in 14 with one, which missed. Its 16 rates of abstraction are off threefold on average, which passed. Its 12 other rates are off twentyfold, and their changes between like cases by 106%, which missed. The worst are its only two of transition metals: Ti(NMe2)4 with NH3 is ten million times too slow, for no known reason, and Fe(CO)4 with H2, which changes spin, 20,000 times too fast. Its 20 activation energies are off by 7 kJ/mol (42%), which missed. In that order CCSD(T), which lacks that Ti case, is off by 6%, 16%, elevenfold, eightfold and 21%. Four more cases have no calculated rate. Nearly all the rates are of silanes and germanes, and none is of Mo, W, Ru, Rh or Ir, nor of an exchange between centres, a silylation, an addition to an oxo or a transfer of O."], "members": [{"member": "MoF6 + CH3 → MoF5 + CH3F", "ωB97M-V": 18.5, "PW6B95-D3(BJ)": -4.7, "PBE0-D3(BJ)": 3.6, "r²SCAN-D4": -2.3}, {"member": "MoF6 + H → MoF5 + HF", "ωB97M-V": 35.1, "PW6B95-D3(BJ)": 21.0, "PBE0-D3(BJ)": 21.0, "r²SCAN-D4": 8.8}], "agreement": {"margin": 4.0, "all methods": {"on_each_member's_sign": {"agree": 1, "disagree": 1}, "on_each_pair's_order": {"agree": 1, "disagree": 0}}, "PW6B95-D3(BJ) against ωB97M-V": {"on_each_member's_sign": {"agree": 1, "disagree": 1}, "on_each_pair's_order": {"agree": 1, "disagree": 0}, "mean_difference": -18.6, "mean_absolute_difference_as_percent_of_the_mean_size": 69.6, "mean_absolute_difference_in_changes_between_members_as_percent_of_their_mean_size": 54.8}, "PBE0-D3(BJ) against ωB97M-V": {"on_each_member's_sign": {"agree": 1, "disagree": 0, "too_close_to_tell": 1}, "on_each_pair's_order": {"agree": 1, "disagree": 0}, "mean_difference": -14.5, "mean_absolute_difference_as_percent_of_the_mean_size": 54.1, "mean_absolute_difference_in_changes_between_members_as_percent_of_their_mean_size": 4.8}, "r²SCAN-D4 against ωB97M-V": {"on_each_member's_sign": {"agree": 1, "disagree": 0, "too_close_to_tell": 1}, "on_each_pair's_order": {"agree": 1, "disagree": 0}, "mean_difference": -23.6, "mean_absolute_difference_as_percent_of_the_mean_size": 87.9, "mean_absolute_difference_in_changes_between_members_as_percent_of_their_mean_size": 33.1}}}]}